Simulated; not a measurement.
{"formula": "KH3Cl4", "space_group": "R-3c", "property": "phonon spectrum", "method": {"name": "harmonic phonons by finite displacements in r²SCAN", "program": "The DFT code for the forces and phonopy 4.13 for the interpolation, with our own scripts for the force constants and sums", "known_error": "In our tests of r²SCAN on insulators without moments, the highest optical frequency at Γ, without any longitudinal shift, was typically 1.3% from the measured one (91 crystals) and the entropy at 298 K 1.2% (62), with nine in ten within about 6 and 4%, but one soft polar mode was 30% too low."}, "notes": ["The force constants are from frozen waves at 4 distinct wavevectors, on a superlattice that is at least 14 Å across.", "The LO–TO splitting is from Born charges and ε∞ found by perturbation theory with r²SCAN.", "The sums over the modes are given whether or not the crystal survives to each temperature, and leave out anharmonicity and thermal expansion.", "An instability between the calculated wavevectors could be missed, as could a weak one to a uniform strain.", "The Debye temperature is that of a Debye spectrum with the same mean frequency, and can lie far from the usual one, which rests on the sound waves.", "The dispersion's lines are in the reciprocal axes of the conventional cell, and run from Γ up to the wave that doubles the primitive cell. A point with * is interpolated, which is least sure for the lowest branches, and can make a real mode imaginary. At ζ = 0 the longitudinal modes have their shift for that direction.", "Wavevectors q are in the reciprocal axes of the conventional cell.", "The remaining notes are on the crystal's structure and ground state.", "The gap of a halide in r²SCAN is typically 25 to 35% too narrow, by our tests."], "structure": {"cell": {"a": 9.597, "c": 12.838}, "sites": [["K", "6b", 0, 0, 0], ["H", "18e", 0.2056, 0, 0.25], ["Cl", "6a", 0, 0, 0.25], ["Cl", "18e", 0.3453, 0, 0.25]], "relaxed_in": "r²SCAN", "starting_structure": "a guess, made by putting other elements into another crystal's structure, and relaxing or resizing it with learned potentials"}, "values": {"has_imaginary_modes": false, "highest_frequency_cm-1": 2319, "optical_frequencies_at_gamma_cm-1": [46, 49, 50, 50, 56, 56, 60, 60, 73, 73, 79, 85, 85, 88, 95, 96, 96, 113, 113, 116, 136, 148, 155, 177, 177, 178, 178, 506, 532, 543, 543, 569, 569, 580, 599, 623, 623, 627, 627, 2069, 2069, 2074, 2074, 2272, 2317], "frequencies_at_zone_boundary_cm-1": {"q = (1/2, 0, 1/2)": [35, 35, 42, 42, 47, 47, 54, 54, 59, 59, 69, 69, 74, 74, 80, 80, 86, 86, 103, 103, 107, 107, 130, 130, 153, 153, 175, 175, 194, 194, 520, 520, 549, 549, 562, 562, 593, 593, 622, 622, 627, 627, 2062, 2062, 2129, 2129, 2301, 2301], "q = (0, 1/2, 1)": [36, 38, 39, 42, 49, 50, 51, 53, 54, 57, 64, 65, 69, 74, 86, 89, 90, 96, 102, 107, 111, 112, 117, 135, 148, 152, 175, 177, 180, 193, 515, 523, 554, 555, 561, 562, 590, 594, 621, 624, 624, 625, 2053, 2066, 2110, 2111, 2292, 2315], "q = (0, 0, 3/2)": [44, 44, 44, 44, 56, 56, 58, 58, 58, 58, 65, 65, 65, 65, 75, 75, 92, 92, 107, 107, 107, 107, 128, 128, 148, 148, 182, 182, 182, 182, 523, 523, 559, 559, 559, 559, 587, 587, 625, 625, 625, 625, 2081, 2081, 2081, 2081, 2301, 2301]}, "dispersion_cm-1": {"(ζ, 0, 0)": {"ζ = 0": [0, 0, 0, 46, 49, 50, 51, 56, 56, 60, 60, 73, 73, 79, 85, 88, 95, 96, 96, 99, 113, 116, 124, 136, 148, 155, 177, 177, 178, 210, 506, 532, 543, 543, 569, 569, 580, 599, 623, 623, 627, 630, 2069, 2069, 2074, 2240, 2272, 2317], "ζ = 3/4*": [33, 33, 40, 43, 44, 48, 53, 53, 56, 60, 61, 68, 75, 77, 81, 84, 92, 97, 103, 104, 106, 112, 119, 134, 149, 149, 176, 180, 180, 194, 518, 525, 550, 554, 560, 565, 586, 595, 621, 624, 626, 627, 2066, 2074, 2078, 2119, 2288, 2315], "ζ = 3/2": [36, 38, 39, 42, 49, 50, 51, 53, 54, 57, 64, 65, 69, 74, 86, 89, 90, 96, 102, 107, 111, 112, 117, 135, 148, 152, 175, 177, 180, 193, 515, 523, 554, 555, 561, 562, 590, 594, 621, 624, 624, 625, 2053, 2066, 2110, 2111, 2292, 2315]}, "(ζ, ζ, 0)": {"ζ = 0": [0, 0, 0, 46, 49, 50, 51, 56, 56, 60, 60, 73, 73, 79, 85, 88, 95, 96, 96, 99, 113, 116, 124, 136, 148, 155, 177, 177, 178, 210, 506, 532, 543, 543, 569, 569, 580, 599, 623, 623, 627, 630, 2069, 2069, 2074, 2240, 2272, 2317], "ζ = 1/3*": [31, 38, 42, 43, 44, 44, 52, 53, 54, 55, 68, 71, 72, 74, 79, 86, 91, 100, 105, 105, 106, 109, 114, 135, 147, 154, 175, 179, 182, 200, 519, 520, 551, 552, 560, 565, 592, 593, 621, 623, 625, 626, 2056, 2068, 2101, 2141, 2296, 2315], "ζ = 1/2": [36, 38, 39, 42, 49, 50, 51, 53, 54, 57, 64, 65, 69, 74, 86, 89, 90, 96, 102, 107, 111, 112, 117, 135, 148, 152, 175, 177, 180, 193, 515, 523, 554, 555, 561, 562, 590, 594, 621, 624, 624, 625, 2053, 2066, 2110, 2111, 2292, 2315]}, "(0, 0, ζ)": {"ζ = 0": [0, 0, 0, 46, 50, 50, 56, 56, 59, 60, 60, 73, 73, 79, 85, 85, 88, 95, 96, 96, 113, 113, 116, 148, 155, 157, 177, 177, 178, 178, 509, 532, 543, 543, 569, 569, 580, 604, 623, 623, 627, 627, 2069, 2069, 2074, 2074, 2272, 2317], "ζ = 3/4*": [22, 22, 42, 44, 44, 45, 55, 55, 64, 64, 65, 69, 69, 78, 78, 81, 90, 91, 100, 100, 111, 111, 131, 132, 150, 153, 176, 176, 184, 184, 515, 528, 548, 548, 566, 566, 580, 599, 623, 623, 628, 628, 2062, 2062, 2089, 2089, 2281, 2319], "ζ = 3/2": [44, 44, 44, 44, 56, 56, 58, 58, 58, 58, 65, 65, 65, 65, 75, 75, 92, 92, 107, 107, 107, 107, 128, 128, 148, 148, 182, 182, 182, 182, 523, 523, 559, 559, 559, 559, 587, 587, 625, 625, 625, 625, 2081, 2081, 2081, 2081, 2301, 2301]}}, "density_of_states": {"bin_width_cm-1": 200, "percent_of_modes": [62, 0, 17, 8, 0, 0, 0, 0, 0, 0, 8, 4]}, "mean_frequency_cm-1": 473, "mean_frequency_by_element_cm-1": {"K": 88, "H": 1078, "Cl": 116}, "debye_temperature_of_the_mean_frequency_K": 908, "widest_gap_cm-1": 1423, "branch_groups": [{"branches": 26, "range_cm-1": [0, 157], "kinetic_energy_percent": {"Cl": 76, "K": 22}}, {"branches": 4, "range_cm-1": [174, 210], "kinetic_energy_percent": {"Cl": 93}}, {"branches": 2, "range_cm-1": [506, 532], "kinetic_energy_percent": {"H": 98}}, {"branches": 4, "range_cm-1": [543, 569], "kinetic_energy_percent": {"H": 99}}, {"branches": 2, "range_cm-1": [580, 604], "kinetic_energy_percent": {"H": 98}}, {"branches": 4, "range_cm-1": [620, 630], "kinetic_energy_percent": {"H": 98}}, {"branches": 4, "range_cm-1": [2053, 2240], "kinetic_energy_percent": {"H": 96}}, {"branches": 2, "range_cm-1": [2272, 2319], "kinetic_energy_percent": {"H": 97}}], "zero_point_energy_meV_per_atom": 88.0, "vibrational_free_energy_meV_per_atom": {"50 K": 87, "100 K": 81, "200 K": 61, "298 K": 32, "600 K": -92, "1000 K": -307}, "vibrational_entropy_J_per_K_mol_atoms": {"50 K": 6.5, "100 K": 14.4, "200 K": 24.7, "298 K": 31.8, "600 K": 45.8, "1000 K": 57.1}, "isochoric_heat_capacity_J_per_K_mol_atoms": {"50 K": 9.2, "100 K": 13.3, "200 K": 16.6, "298 K": 18.7, "600 K": 21.3, "1000 K": 22.9}, "isochoric_specific_heat_at_298_K_J_per_g_K": 0.812, "mean_on_site_force_constant_N_per_m": {"K": 21, "H": 103, "Cl": 111}, "rms_displacement_along_one_axis_at_298_K_Å": {"K": 0.222, "H": 0.249, "Cl": 0.238}, "rms_displacement_along_one_axis_at_0_K_Å": {"K": 0.078, "H": 0.162, "Cl": 0.082}, "rms_displacement_by_axis_at_298_K_Å": {"K": {"c": 0.199, "perpendicular to c": 0.233}, "H": {"c": 0.255, "perpendicular to c": 0.246}, "Cl": {"c": 0.29, "perpendicular to c": 0.207}}}, "ground_state": {"method": "r²SCAN", "program": "dft", "energy_above_hull_meV_per_atom": 0, "magnetic_order": "none"}, "notes_on_the_results": {"notes": ["The optical frequencies at Γ are without the shift of the longitudinal modes, which takes none above the highest.", "The zone's boundary is listed only where a wave doubles the cell. The softest mode there has 92% of its kinetic energy on Cl, and moves the atoms mostly along c. Cl moves furthest.", "The remaining notes are on the crystal's structure and ground state.", "The crystal's relaxation began in space group R3c with 16 atoms in the primitive cell, and ended within 0.03 Å of the higher symmetry of space group R-3c."]}, "run_times": {"this_property": ["r²SCAN single point, 13 runs (16 atoms, 32 k-points): 16 to 26 s each on 4 vCPUs (Intel Xeon), summing to 4.8 min.", "r²SCAN single point, 31 runs (32 atoms, 16 k-points): 5 to 19 s each on 16 vCPUs, summing to 6.2 min.", "r²SCAN DFPT permittivity and Born charges with their ground state (16 atoms, 32 k-points, further k-points of its own for the field's response): 8 s on 16 vCPUs (Intel Xeon).", "phonopy, phonon spectrum and thermal properties from given force constants (16 atoms): 3 s on 4 vCPUs (AMD EPYC).", "phonopy, phonon density of states from given force constants (16 atoms): 2 s on 4 vCPUs (AMD EPYC).", "phonopy, phonon dispersion from given force constants (16 atoms): 2 s on 4 vCPUs (AMD EPYC).", "Together these used 2.0 vCPU-hours."]}}